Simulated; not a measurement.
{"property": "how strain changes a point defect's energies", "host": "orthorhombic Si2N2O", "formula": "Si2N2O", "defect": "F on a site of O paired with N on a site of O", "symbol": "F_O–N_O", "method": "Plane-wave PAW DFT, in a supercell of 160 sites with one k-point away from Γ, Gaussian smearing of 0.01 eV and no symmetry, at 0 K and without vibrations, dispersion or spin–orbit coupling. Each charge starts from its own lowest site, structure and spin, which a search of many sites, rebonded shapes and random moves had found in r²SCAN and HSE06, without strain and with an older build. HSE06 relaxed the atoms to 0.005 eV/Å without strain, and to 0.01 at each strain of the series. DD-r²SCAN and r²SCAN each moved the atoms again, without strain. Each method has its own lattice and elastic constants, and its cutoff's middle is 510 eV in HSE06, 570 eV in DD-r²SCAN and 570 eV in r²SCAN. DD-r²SCAN is a dielectric-dependent global hybrid on r²SCAN, whose 31.1% of exact exchange is the inverse of r²SCAN's optical permittivity. Each relaxed cell was searched for lower electronic states, with an open shell's net spin held. A strained one starts from the unstrained structure and magnetic order, so another form may come lower under strain. Dipoles come from the stress less the perfect supercell's, averaged over the defect's own symmetry. Charged formation energies have Kumagai and Oba's correction, with r²SCAN's static permittivity and its slope in the strain. Their dipoles take the band edge's own slope, in place of the program's estimated offset.", "known_error": "Against measurements, and as a share of their mean size, HSE06 missed the volumes of 12 dopants in Si, Ge, GaAs and diamond by 20% on average, the pressure shifts of 16 levels in Si, Ge, GaAs and InP by 19%, and the traceless dipoles of 6 defects in Si and diamond by 26%, with every clear sign right. Most of those levels' shifts are largely the band's own. No other host was checked, and so no oxide or nitride.", "definitions": "Strain and stress are positive in tension. The conventional cell's a lies along x and its b in the plane of x and y, and tensors are listed as xx, yy, zz, yz, xz and xy. The elastic dipole is minus the formation energy's slope in the strain, with the atoms' chemical potentials fixed. The relaxation volume is that energy's slope in the pressure, where 1 Å³ is 6.24 meV/GPa. It's the crystal's change of volume at a fixed number of sites. An atom's listed neighbours are only its nearest, and may leave out bonds that are over about a tenth longer. A charged defect's values depend on where its electrons go, and have the Fermi level tied to the valence band's top unless they name the conduction band. Where a strain splits either edge, dipoles and slopes take its mean, while the series takes the highest valence state and the lowest conduction one. Under biaxial strain the crystal is a film on the named plane with a free face, and under uniaxial stress a bar along the named direction with free sides, both by linear elasticity. The values hold only for the printed form and its copies under the host's symmetry. Any form on an unlike site or along an unlike bond wasn't strained, though it can lie close in energy and have slopes of the other sign.", "notes": ["By the search it can also take the charge -2, at which it wasn't strained.", "All the methods share a supercell and k-point that needn't have the host's symmetry. Where an unpaired electron has nearly equal orbitals to choose from, that can pick one or turn the dipole."], "host_crystal": {"space_group": "Cmc2_1", "a_b_c_Å": {"HSE06": [8.887, 5.506, 4.857], "DD-r²SCAN": [8.832, 5.474, 4.829], "r²SCAN": [8.885, 5.501, 4.856]}, "volume_per_atom_Å3": {"HSE06": 11.88, "DD-r²SCAN": 11.67, "r²SCAN": 11.87}, "bulk_modulus_GPa": {"HSE06": 143, "DD-r²SCAN": 147, "r²SCAN": 134}, "elastic_constants_in_HSE06_GPa": {"C11": 337, "C12": 91, "C13": 59, "C22": 260, "C23": 39, "C33": 337, "C44": 143, "C55": 64, "C66": 80}, "band_gap_eV": {"HSE06": 6.59, "DD-r²SCAN": 8.2, "r²SCAN": 5.63}, "gap_under_pressure_meV_per_GPa": {"HSE06": 57.8, "DD-r²SCAN": 63.2, "r²SCAN": 66.4}, "dipole_to_add_per_unit_charge_for_the_conduction_band_in_HSE06_eV": [11.1, 5.8, 9.1, 0.0, 0.0, 0.0]}, "states": [{"charge": 1, "net_spin_μB": 1, "structure_in_HSE06": {"point_group_within_0.04_Å": "m", "in_words": "One F has 2 Si at 1.78 Å, and lies on a site of O, which in the perfect crystal has 2 neighbours at a mean 1.62 Å. One N has 2 Si at 1.70 Å, and lies 0.26 Å from a site of O, which in the perfect crystal has 2 neighbours at a mean 1.62 Å. The largest moments, in μB, are 0.72 on N.", "nearest_atoms_Å": ["F 0.00 1.08 -1.08", "N 0.00 -1.04 1.08", "Si -1.62 -0.86 1.54", "Si 1.62 -0.87 1.54", "Si 1.74 0.76 -0.86", "Si -1.74 0.76 -0.86"]}, "Bader_charges_and_volumes_in_HSE06": "F -0.93 e and 14.4 Å³; N -1.68 e and 19.3 Å³; the perfect host's N -2.39 e and 17.4 Å³; the perfect host's O -1.69 e and 17.7 Å³; the perfect host's Si +3.24 e and 3.0 Å³", "elastic_dipole_eV": {"HSE06": [-0.4, 4.4, 1.1, 0.5, 0.0, 0.0], "DD-r²SCAN": [-0.9, 4.1, 0.9, 0.5, 0.0, 0.0], "r²SCAN": [-0.9, 3.8, 0.9, 0.6, 0.0, 0.0]}, "relaxation_volume_Å3": {"HSE06": 2.3, "DD-r²SCAN": 1.9, "r²SCAN": 1.9}, "relaxation_volume_with_the_Fermi_level_at_the_conduction_band_Å3": {"HSE06": 11.6, "DD-r²SCAN": 12.0, "r²SCAN": 12.6}, "slopes_of_the_formation_energy": {"meV_per_%_of_biaxial_strain": {"(0 0 1)": {"HSE06": -37, "DD-r²SCAN": -29, "r²SCAN": -26}}, "meV_per_%_of_strain_under_uniaxial_stress": {"[1 0 0]": {"HSE06": 20, "DD-r²SCAN": 24, "r²SCAN": 22}}}}, {"charge": 0, "net_spin_μB": 0, "structure_in_HSE06": {"point_group_within_0.1_Å": "m", "in_words": "One F has 2 Si at 1.78 Å, and lies on a site of O, which in the perfect crystal has 2 neighbours at a mean 1.62 Å. One N has 2 Si at 1.61 Å, and lies 0.19 Å from a site of O, which in the perfect crystal has 2 neighbours at a mean 1.62 Å.", "nearest_atoms_Å": ["F 0.00 1.19 -1.12", "N 0.00 -1.15 1.12", "Si -1.52 -0.79 1.50", "Si 1.52 -0.79 1.50", "Si 1.74 0.86 -0.88", "Si -1.74 0.86 -0.87"]}, "Bader_charges_and_volumes_in_HSE06": "F -0.93 e and 14.4 Å³; N -2.33 e and 22.6 Å³", "elastic_dipole_eV": {"HSE06": [5.5, 2.4, 2.0, 0.9, 0.0, 0.0], "DD-r²SCAN": [5.3, 2.4, 2.0, 1.0, 0.0, 0.0], "r²SCAN": [5.2, 2.4, 2.0, 0.9, 0.0, 0.0]}, "relaxation_volume_Å3": {"HSE06": 3.4, "DD-r²SCAN": 3.3, "r²SCAN": 3.6}, "slopes_of_the_formation_energy": {"meV_per_%_of_biaxial_strain": {"(0 0 1)": {"HSE06": -73, "DD-r²SCAN": -72, "r²SCAN": -72}}, "meV_per_%_of_strain_under_uniaxial_stress": {"[1 0 0]": {"HSE06": -44, "DD-r²SCAN": -43, "r²SCAN": -43}}}}], "levels": [{"transition": "(+1/0)", "above_the_valence_band_eV": {"HSE06": 1.43, "DD-r²SCAN": 2.41, "r²SCAN": 0.83}, "growth_of_its_distance_from_the_valence_band_meV_per_GPa": {"HSE06": 7, "DD-r²SCAN": 9, "r²SCAN": 11}, "growth_of_its_distance_from_the_conduction_band_meV_per_GPa": {"HSE06": 51, "DD-r²SCAN": 55, "r²SCAN": 56}}], "agreement_of_the_methods": "Each of the defect's volumes and slopes has 3 methods. Of the 9 that aren't close to zero, they agree on every sign, and their range is a median 9% of the largest size. They agree on the order of the charges' volumes.", "series_in_HSE06": {"hydrostatic_pressure": {"volume_change_%": [-1.5, 0.0, 1.5], "pressure_GPa": [2.08, 0.0, -2.21], "band_gap_eV": [6.716, 6.587, 6.467], "charge_+1": {"change_in_formation_energy_meV": [24, 0, -36], "the_same_at_the_conduction_band_meV": [153, 0, -157], "mean_distance_from_F_to_its_2_nearest_Si_Å": [1.776, 1.785, 1.795], "mean_distance_from_N_to_its_2_nearest_Si_Å": [1.695, 1.699, 1.703]}, "charge_0": {"change_in_formation_energy_meV": [45, 0, -51], "mean_distance_from_F_to_its_2_nearest_Si_Å": [1.775, 1.785, 1.796], "mean_distance_from_N_to_its_2_nearest_Si_Å": [1.612, 1.612, 1.613]}, "(+1/0)_above_the_valence_band_eV": [1.454, 1.433, 1.419]}, "biaxial_strain_on_(0 0 1)": {"strain_%": [-2.0, -1.0, 0.0, 1.0, 2.0], "stress_GPa": [-6.86, -3.59, 0.0, 3.87, 7.85], "volume_change_per_unit_strain": 1.71, "band_gap_eV": [6.892, 6.735, 6.587, 6.447, 6.306], "rise_of_the_valence_top_beyond_its_mean_slope_meV": [-27, -7, 0, -6, -22], "charge_+1": {"change_in_formation_energy_meV": [12, 20, 0, -52, -129], "the_same_at_the_conduction_band_meV": [317, 168, 0, -192, -410], "mean_distance_from_F_to_its_2_nearest_Si_Å": [1.756, 1.769, 1.785, 1.804, 1.824], "mean_distance_from_N_to_its_2_nearest_Si_Å": [1.688, 1.693, 1.699, 1.706, 1.715]}, "charge_0": {"change_in_formation_energy_meV": [120, 68, 0, -85, -187], "mean_distance_from_F_to_its_2_nearest_Si_Å": [1.755, 1.768, 1.785, 1.804, 1.826], "mean_distance_from_N_to_its_2_nearest_Si_Å": [1.61, 1.611, 1.612, 1.614, 1.618]}, "(+1/0)_above_the_valence_band_eV": [1.541, 1.48, 1.433, 1.4, 1.375]}, "uniaxial_stress_along_[1 0 0]": {"strain_%": [-1.0, 0.0, 1.0], "stress_GPa": [-2.97, 0.0, 3.0], "volume_change_per_unit_strain": 0.53, "band_gap_eV": [6.659, 6.587, 6.501], "charge_+1": {"change_in_formation_energy_meV": [-22, 0, 16], "the_same_at_the_conduction_band_meV": [49, 0, -70], "mean_distance_from_F_to_its_2_nearest_Si_Å": [1.773, 1.785, 1.797], "mean_distance_from_N_to_its_2_nearest_Si_Å": [1.694, 1.699, 1.704]}, "charge_0": {"change_in_formation_energy_meV": [41, 0, -48], "mean_distance_from_F_to_its_2_nearest_Si_Å": [1.773, 1.785, 1.797], "mean_distance_from_N_to_its_2_nearest_Si_Å": [1.61, 1.612, 1.614]}, "(+1/0)_above_the_valence_band_eV": [1.497, 1.433, 1.37]}}, "run_times": ["HSE06 relaxation and search for lower states of the perfect supercell, in the DFT code (160 atoms): 24 s on one H200.", "HSE06 relaxation and search for lower states, in the DFT code, 2 runs (160 atoms): 25 to 33 s each on one H100.", "HSE06 relaxations and searches for lower states under strain of the perfect supercell, in the DFT code, 3 runs (160 atoms): 44 to 80 s each on one H200.", "HSE06 relaxations and searches for lower states under strain, in the DFT code, 2 runs (160 atoms): 170 to 187 s each on one H100.", "DD-r²SCAN relaxation and search for lower states of the perfect supercell, in the DFT code (160 atoms): 47 s on one H200.", "DD-r²SCAN relaxation and search for lower states, in the DFT code, 2 runs (160 atoms): 36 to 45 s each on one H100.", "r²SCAN relaxation and search for lower states of the perfect supercell, in the DFT code (160 atoms): 101 s on 8 vCPUs (AMD EPYC).", "r²SCAN relaxation and search for lower states, in the DFT code, 2 runs (160 atoms): 176 to 193 s each on 8 vCPUs (AMD EPYC 9755)."]}